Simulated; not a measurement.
{"formula": "Ca5Nb4O15", "space_group": "P-3m1", "property": "orbital make-up of the electronic states", "method": {"name": "r²SCAN, with Löwdin's projections of the states", "program": "our DFT code", "known_error": "In our tests on 61 crystals, our DFT code and VASP agreed within 0.05 eV on a centre and 1 point on a share nine times in ten, but another choice of orbitals often changes a share by 10 to 60% of itself, and typically moves a centre by 0.1 eV, or by 0.3 for an early metal's d and 0.7 for a metal's p."}, "notes": ["Our DFT code projects the states on free atoms' orbitals, made orthogonal by Löwdin's method, and our own script averages over energy, so counts and shares are approximate.", "A shell's centre is the mean energy of the middle 80% of its filled states, over all its element's atoms, and its marks are the means around their 10% and 90% points. Its count includes its share of the bonds, so a formally empty shell has one too.", "What a shell has below the lowest energy that is counted, as in the 2s bands of N, O and F, is left out, so its count can be short.", "Energies are from the valence-band top, and states are counted down to −12 eV. A shell may have gaps between its marks, so its centre is a mean and needn't be a level. Weight in a distant band can pull a mark far out, and the centre too.", "The shares of the highest filled and the lowest empty state are means over any states that are degenerate with them. Those within 0.3 eV can differ, since a flatter band nearby can outweigh that state.", "The rest of the states lies in shells that aren't named, such as most elements' outer s, or in no orbital, as between the atoms. Most metals' empty p shells aren't projected on, so their neighbours' counts and shares take in part of that weight.", "The empty d shell of Ca is projected on for the shares, and not for the counts.", "The d shell of Ca is wide enough to take in part of the neighbours' states, so its weight in the filled states can be too high.", "The remaining notes are on the crystal's structure and ground state.", "In a wide-gap oxide of Ti, V, Nb, Ta, Mo or W, the gap in r²SCAN is typically 0 to 15% below the measured edge of absorption, by our tests."], "structure": {"cell": {"a": 5.576, "c": 11.302}, "sites": [["Ca", "1a", 0, 0, 0], ["Ca", "2d", "1/3", "2/3", 0.2349], ["Ca", "2d", "1/3", "2/3", 0.549], ["Nb", "2c", 0, 0, 0.3218], ["Nb", "2d", "1/3", "2/3", 0.894], ["O", "3e", 0.5, 0, 0], ["O", "6i", 0.1629, 0.8371, 0.8048], ["O", "6i", 0.1727, 0.8273, 0.3948]], "relaxed_in": "r²SCAN", "starting_structure": "a guess, made by putting other elements into another crystal's structure, and relaxing or resizing it with learned potentials"}, "values": {"filled_shells": {"Nb 4d": {"electrons_per_atom": 2.6, "centre_eV": -3.79, "lower_mark_eV": -5.0, "upper_mark_eV": -2.0}, "O 2p": {"electrons_per_atom": 5.0, "centre_eV": -2.23, "lower_mark_eV": -4.4, "upper_mark_eV": -0.6}}, "shares_within_0.3_eV_of_the_valence_band_top_percent": {"O 2p": 98, "Ca 3d": 1, "the rest": 1}, "shares_within_0.3_eV_of_the_conduction_band_bottom_percent": {"Nb 4d": 77, "O 2p": 16, "Ca 3d": 4, "the rest": 3}, "shares_of_the_highest_filled_state_percent": {"O 2p": 99, "the rest": 1}, "shares_of_the_lowest_empty_state_percent": {"Nb 4d": 79, "O 2p": 11, "Ca 3d": 4, "the rest": 6}}, "ground_state": {"method": "r²SCAN", "program": "our DFT code", "energy_above_hull_meV_per_atom": 94, "magnetic_order": "none"}, "run_times": {"this_property": ["Our DFT code, r²SCAN single point with density of states, 2 runs (24 atoms, 75 k-points, 720-point k-mesh for the density of states): 18 to 22 s each on 16 vCPUs (AMD EPYC).", "Of these, the runs added for the analysis of the shells (methods run: r²SCAN) used 4.8 vCPU-minutes.", "Of these, the runs added for the analysis of the band edges (methods run: r²SCAN) used 5.9 vCPU-minutes.", "A calculation may also rest on runs that weren't added for it."]}}